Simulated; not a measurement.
{"formula": "Cs3CeF7", "space_group": "Cm", "property": "effective masses", "method": {"name": "r²SCAN without spin–orbit coupling or phonons, as the bare bands' conductivity masses, averaged over each edge's carriers at 300 K", "program": "The DFT code and BoltzTraP2 26.3.1"}, "notes": ["A carrier's mass is the harmonic mean over directions.", "The distance to the next band is the least at one k-point, among the states within 0.1 eV of the edge.", "A density-of-states mass gives the effective density of states at 300 K, and can lie under the conductivity mass where a band isn't parabolic.", "Values are capped at 50 mₑ. A heavier mass is only rough, and the interpolation's noise can make it far too light.", "Coordinates of k are in the reciprocal axes of the conventional cell.", "The remaining notes are on the crystal's structure and ground state.", "The gap of a halide in r²SCAN is typically 25 to 35% too narrow, by our tests."], "caution": "Some of these results are doubtful; see the notes after them.", "structure": {"cell": {"a": 9.402, "b": 8.981, "c": 7.652, "beta": 124.15}, "sites": [["Cs", "2a", 0, 0, 0], ["Cs", "4b", 0.0014, 0.2617, 0.5033], ["Ce", "2a", 0.4557, 0, 0.9708], ["F", "2a", 0.1654, 0, 0.7668], ["F", "2a", 0.3701, 0, 0.19], ["F", "2a", 0.6251, 0, 0.8534], ["F", "4b", 0.1266, 0.3298, 0.2068], ["F", "4b", 0.3753, 0.2074, 0.7766]], "relaxed_in": "r²SCAN", "starting_structure": "a guess, made by putting other elements into another crystal's structure, and relaxing or resizing it with learned potentials"}, "values": {"electron_mass_mₑ": "over 50", "electron_masses_by_direction_mₑ": {"at 6° from [101]": "over 50", "along b": "over 50", "at 8° from [10−1]": "over 50"}, "electron_density_of_states_mass_mₑ": 43, "effective_density_of_conduction_states_at_300_K_per_cm3": 7e+21, "conduction_bottom_at": "zone-boundary point k = (0, 1, 0)", "distance_to_the_next_conduction_band_eV": 0.11, "hole_mass_mₑ": 45, "hole_masses_by_direction_mₑ": {"at 13° from [101]": 27, "along b": 49, "along [10−1]": "over 50"}, "hole_density_of_states_mass_mₑ": 28, "effective_density_of_valence_states_at_300_K_per_cm3": 3.8e+21, "valence_top_at": "near k = (0.27, 0.4, −0.22)", "distance_to_the_next_valence_band_eV": 0.0}, "ground_state": {"method": "r²SCAN", "program": "dft", "energy_above_hull_meV_per_atom": 0, "magnetic_order": "none"}, "notes_on_the_results": {"notes": ["The conduction band comes within 0.02 eV of its bottom at a point near k = (0.27, 0.4, −0.22) too.", "Electrons, whose edge lies at the zone-boundary point k = (0, 1, 0): 9300 mₑ at 6° from [101], 11000 along b and 14000 at 8° from [10−1], with a harmonic mean of 11000. Their band comes within 0.02 eV of that edge at a point near k = (0.27, 0.4, −0.22), where the gap counts as direct. Their density-of-states mass, with all bands and valleys, is 42.6 mₑ. At the edge's own wavevector, the next band lies 0.12 eV higher. Among the states within 0.1 eV of the edge, that vertical distance falls to about 0.11 eV.", "Holes, whose edge lies at a point near k = (0.27, 0.4, −0.22): 26.6 mₑ at 13° from [101], 49.1 along b and 110 along [10−1], with a harmonic mean of 44.5. Their density-of-states mass, with all bands and valleys, is 28.3 mₑ. At the edge's own wavevector, the next band lies 0.09 eV lower. Among the states within 0.1 eV of the edge, that vertical distance falls to zero.", "HSE06 puts the valence top at zone-boundary point k = (0, 1, 0), so the holes' masses may differ from these.", "The conduction band may be cerium's 4f, which r²SCAN misplaces."], "on_the_method": {"known_error": "We have no test on bands as narrow as its electrons' and holes', whose masses depend strongly on the functional, and whose real carriers often hop as small polarons."}}, "run_times": {"this_property": ["r²SCAN single point with band energies, 2 runs (11 atoms, 36 k-points): 8 s (bands at 2 k-points) and 25 s (bands at 63 k-points) on 4 vCPUs.", "r²SCAN single point with band energies, 3 runs (11 atoms, 36 k-points): from 11 s (bands at 106 k-points) to 20 s (bands at 320 k-points) on 16 vCPUs (AMD EPYC), summing to 46 s.", "BoltzTraP2, band interpolation and Boltzmann transport (11 atoms, 16 bands, 129 irreducible k-points): 7 s on 4 vCPUs (AMD EPYC).", "Together these used 15 vCPU-minutes."]}}